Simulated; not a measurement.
{"formula": "Ca5Si3", "space_group": "I4/mcm", "property": "plasma frequency and Fermi velocity", "method": {"name": "r²SCAN", "program": "The DFT code and BoltzTraP2 26.3.1", "known_error": "In our tests on 28 metals, its plasma frequencies missed the measured ones by 13% in the median and were mostly too high, most of all in the magnets Fe and FeSn, at 1.7 and 2.6 times the measured."}, "notes": ["BoltzTraP2 interpolated the bands from 330 irreducible k-points. The sums over the Fermi surface are at 300 K, without spin–orbit coupling. The plasma frequency is Drude's, unscreened. All electrons are taken to have one mean free path λ, which isn't calculated. Correlations that make electrons heavier are left out."], "caution": "Some of these results are doubtful; see the notes after them.", "structure": {"cell": {"a": 7.645, "c": 14.754}, "sites": [["Ca", "4c", 0, 0, 0], ["Ca", "16l", 0.181, 0.681, 0.1391], ["Si", "4a", 0, 0, 0.25], ["Si", "8h", 0.3879, 0.8879, 0]], "relaxed_in": "r²SCAN", "starting_structure": "a guess, made by putting other elements into another crystal's structure, and relaxing or resizing it with learned potentials"}, "values": {"plasma_frequency_eV": 0.83, "rms_fermi_velocity_1e5_m_per_s": 1.78, "resistivity_times_mean_free_path_1e-16_ohm_m2": 159, "lowest_plasma_frequency_eV": 0.76, "highest_plasma_frequency_eV": 0.87, "resistivity_times_mean_free_path_along_best_axis_1e-16_ohm_m2": 158, "resistivity_times_mean_free_path_along_worst_axis_1e-16_ohm_m2": 160}, "ground_state": {"method": "r²SCAN", "program": "dft", "energy_above_hull_meV_per_atom": 0, "magnetic_order": "none"}, "notes_on_the_results": {"notes": ["The plasma frequency is 0.87 eV in the ab plane and 0.76 along c, with a root mean square of 0.83. On their own k-mesh, these sums have 0.22 states per eV and atom at the Fermi level.", "The resistivity times λ is 158 × 10⁻¹⁶ Ω m² in the ab plane and 160 along c, with a harmonic mean of 159.", "In this method it has few carriers, whose number rests on a slight overlap of the bands, so these figures are only rough.", "The remaining notes are on the crystal's structure and ground state.", "The crystal's relaxation began in space group P4/ncc with 32 atoms in the primitive cell, and ended within 0.03 Å of the higher symmetry of space group I4/mcm."]}, "run_times": {"this_property": ["r²SCAN single point with band energies, 7 runs (16 atoms, 5×5×5 k-mesh): from 5 s (bands at 27 k-points) to 40 s (bands at 320 k-points) on 16 vCPUs, summing to 2.8 min.", "BoltzTraP2, band interpolation and Boltzmann transport, 4 runs (16 atoms, 6 bands): from 2 s (27 irreducible k-points) to 3 s (330 irreducible k-points) on 4 vCPUs (AMD EPYC), summing to 10 s.", "Together these used 45 vCPU-minutes."]}}